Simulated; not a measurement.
{"series": "Adsorption of AlMe3 on GaN(0001), beyond DFT", "what_changes": "how the surface is ended", "about": "These values are gathered from the members' own records, and the series may have further members that aren't given here. A pair of members is compared in the methods that have both. The methods disagree on it if two put it in opposite orders, each by more than any stated margin, and it's otherwise too close to tell if one is within that margin. Signs are counted likewise. A percentage is null where the mean size is within the margin. Agreement between methods doesn't show that they're right.", "quantities": [{"quantity": "adsorption energy, in eV", "methods_and_checks": ["Plane-wave PAW DFT, with one adsorbate in a periodic slab's cell. A learned potential proposed the poses, r²SCAN+rVV10 relaxed the best, and the other functionals took its lowest structure, which they relaxed again on metals and left as it was elsewhere, so another form may be lower in them. Each value is for the lowest structure found in which the adsorbate stays whole, counted from the clean slab and the free adsorbate, and is negative for binding. A member that reacted in every start, or in effect in its lowest structure, is missing. Reactions weren't searched for and no barrier was calculated, so a member with no remark on a lower product may be only metastable too. Members can also differ in their cell, as each one's coverage shows, and unlike surfaces in their slab's thickness and in how fully they're ended. The methods beyond DFT are single points on r²SCAN+rVV10's structures. The RPA takes the whole slab and PBEsol's orbitals, and rSE adds renormalised single excitations. A CCSD(T)-corrected value is RPA+rSE's on the slab, or failing that r²SCAN+rVV10's, plus CCSD(T)'s difference from it on a capped cluster."], "members": [{"member": "GaN(0001), with NH₂ on three in four of the top Ga atoms and NH₃ on the rest", "note": "1.0 per nm²; Al bonded to the surface's N at 2.09 Å; counted from the monomer, though its vapour can be largely dimers; in r²SCAN+rVV10 its class is unchecked against measurements; in RPA+rSE its class is unchecked against measurements", "RPA+rSE": -1.04, "RPA": -0.88, "r²SCAN+rVV10": -1.15, "rev-vdW-DF2": -0.91, "RPBE-D3": -0.99, "HSE06-D3": -1.17, "ωB97M-V": -1.13}, {"member": "GaN(0001), with OH on three in four of the top Ga atoms and H₂O on the rest", "note": "1.0 per nm²; Al bonded to the surface's O at 1.91 Å; counted from a metastable form of the clean slab; counted from the monomer, though its vapour can be largely dimers; the search also met a lower product of a reaction, at -1.40 eV in r²SCAN+rVV10; that product may have a partly filled band, so its energy may depend more than usual on the coverage; in r²SCAN+rVV10 its class is unchecked against measurements; its own record has a doubt; in RPA+rSE its class is unchecked against measurements", "RPA+rSE": -1.19, "RPA": -1.04, "r²SCAN+rVV10": -1.35, "rev-vdW-DF2": -1.08, "RPBE-D3": -0.96, "HSE06-D3": -1.37, "ωB97M-V": -1.27}], "agreement": {"margin": 0.05, "all methods": {"on_each_member's_sign": {"agree": 2, "disagree": 0}, "on_each_pair's_order": {"agree": 0, "disagree": 0, "too_close_to_tell": 1}}, "RPA against RPA+rSE": {"on_each_member's_sign": {"agree": 2, "disagree": 0}, "on_each_pair's_order": {"agree": 1, "disagree": 0}, "mean_difference": 0.155, "mean_absolute_difference_as_percent_of_the_mean_size": 13.9, "mean_absolute_difference_in_changes_between_members_as_percent_of_their_mean_size": 6.7}, "r²SCAN+rVV10 against RPA+rSE": {"on_each_member's_sign": {"agree": 2, "disagree": 0}, "on_each_pair's_order": {"agree": 1, "disagree": 0}, "mean_difference": -0.135, "mean_absolute_difference_as_percent_of_the_mean_size": 12.1, "mean_absolute_difference_in_changes_between_members_as_percent_of_their_mean_size": 33.3}, "rev-vdW-DF2 against RPA+rSE": {"on_each_member's_sign": {"agree": 2, "disagree": 0}, "on_each_pair's_order": {"agree": 1, "disagree": 0}, "mean_difference": 0.12, "mean_absolute_difference_as_percent_of_the_mean_size": 10.8, "mean_absolute_difference_in_changes_between_members_as_percent_of_their_mean_size": 13.3}, "RPBE-D3 against RPA+rSE": {"on_each_member's_sign": {"agree": 2, "disagree": 0}, "on_each_pair's_order": {"agree": 0, "disagree": 0, "too_close_to_tell": 1}, "mean_difference": 0.14, "mean_absolute_difference_as_percent_of_the_mean_size": 12.6, "mean_absolute_difference_in_changes_between_members_as_percent_of_their_mean_size": 120.0}, "HSE06-D3 against RPA+rSE": {"on_each_member's_sign": {"agree": 2, "disagree": 0}, "on_each_pair's_order": {"agree": 1, "disagree": 0}, "mean_difference": -0.155, "mean_absolute_difference_as_percent_of_the_mean_size": 13.9, "mean_absolute_difference_in_changes_between_members_as_percent_of_their_mean_size": 33.3}, "ωB97M-V against RPA+rSE": {"on_each_member's_sign": {"agree": 2, "disagree": 0}, "on_each_pair's_order": {"agree": 1, "disagree": 0}, "mean_difference": -0.085, "mean_absolute_difference_as_percent_of_the_mean_size": 7.6, "mean_absolute_difference_in_changes_between_members_as_percent_of_their_mean_size": 6.7}}}]}